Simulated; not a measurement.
{"reaction": "Cu(Me-amd) + SiH3N(CH3)2 → Cu(N(CH3)2) + SiH3N(C(CH3)(NCH3))(CH3)", "what": "Exchange of ligands in the gas: Me-amd on Cu changes places with N(CH3)2 on the Si of SiH3N(CH3)2.", "abbreviations": {"Me-amd": "N,N'-dimethylacetamidinate, C4H9N2"}, "about": "One reaction of two uncharged molecules in the gas. The first is a precursor for atomic layer or chemical vapour deposition, a fragment of one or the product of its earlier exchanges, and the other a co-reactant, etchant, by-product or radical that it may meet. Such reactions run where doses overlap, and are only analogues of those on a surface. The reaction was listed by rule, so the same pair may react faster in another way, and its molecules may never have been made. Each is taken as a monomer, though some, such as BH3 and many of Al's, dimerise. Formulas show which atoms are joined, and no multiple bonds.", "method": {"program": "PySCF 2.15.1, in Gaussian basis sets with density fitting. Elements beyond Kr have scalar-relativistic core potentials, and lighter ones no relativity.", "search": "The learned potential OrbMol-v2 searched each molecule's shapes, conformers and spins. It sought the path from random guesses with the bonds half made, and by drawing the free molecules together, and followed each saddle down on both sides. Isomers of one complex are taken to interconvert freely.", "structures": "The lowest few forms of each molecule and the lowest path's saddles were relaxed in ωB97X-D3(BJ), in def2-TZVP with def2-SVP on C and H. So were that path's intermediates, and the reactants' complex and the deepest one where the potential binds them by over 34 kJ/mol, in one whole spin. That functional also gave the harmonic vibrations (by finite differences), the dipoles, the Mayer bond orders and the Hirshfeld charges, whose free atoms are spherical, spin-restricted Hartree–Fock ones.", "energies": "Single points on those structures in def2-TZVPD, with no counterpoise correction. ωB97M-V is the main method, and each molecule has the spin that is lowest in it. Open shells are unrestricted, and so is a singlet saddle, pair's complex or molecule with a partly filled d shell, where ωB97X-D3(BJ) finds that lower. Those states were tested for stability only in that functional, from which the others start. The d⁰ molecules of Cr, Ru and Os were tested too, unless a doubt says otherwise, but are taken as open shells only where all four functionals prefer that by 8 kJ/mol or more, since exact exchange favours it. Other singlet molecules are restricted and untested. r²SCAN has no exact exchange, and usually puts barriers too low. Spin–orbit coupling is left out, but for the levels of free O, OH and halogen atoms, which are from separate first-order PBE0 runs in our DFT code.", "CCSD(T)": "On restricted Hartree–Fock orbitals with a frozen core, in def2-TZVPP, plus MP2's change on going to def2-QZVPP. It isn't extrapolated to a complete basis. Transition metals' outer s and p shells, and the d shells of Ga to Br and In to I, are correlated in these valence bases with no counterpoise correction, which overbinds their saddles and complexes (by up to 26 kJ/mol, or 39%, in a few tests in MP2).", "thermal_terms": "Ideal gases at 1 bar, of rigid rotors with unscaled harmonic vibrations, each in one conformer. The entropy of modes under about 100 cm⁻¹ is damped by Grimme's formula. All the methods share these terms.", "rates": "Transition-state theory from the free reactants over each saddle, with Eckart's tunnelling. That is in series with their meeting, as hard spheres 5 Å across, and with the products' parting, by detailed balance with such a meeting (or for a single product, with its falling apart at kT/h). They're forward rates, in the limit of high pressure, with any complex in a steady state. An error of 10 kJ/mol changes one eightfold at 300 °C. The shared entropies' error can be tenfold too, and isn't in the spread."}, "known_errors": ["Against measurements on small molecules, ωB97M-V missed three of our five marks. Its reaction enthalpies are off by 7 kJ/mol on average (8%) in 27 cases with no transition metal, which passed, and by 20 (24%) in 14 with one, which missed. Its 16 rates of abstraction are off threefold on average, which passed. Its 12 other rates are off twentyfold, and their changes between like cases by 106%, which missed. The worst are its only two of transition metals: Ti(NMe2)4 with NH3 is ten million times too slow, for no known reason, and Fe(CO)4 with H2, which changes spin, 20,000 times too fast. Its 20 activation energies are off by 7 kJ/mol (42%), which missed. In that order CCSD(T), which lacks that Ti case, is off by 6%, 16%, elevenfold, eightfold and 21%. Four more cases have no calculated rate. Nearly all the rates are of silanes and germanes, and none is of Mo, W, Ru, Rh or Ir, nor of an exchange between centres, a silylation, an addition to an oxo or a transfer of O.", "In 47 random cases with a rate, most of them small, a separate search from other random starts gave one over ten times higher in 1 (2%), by 300,000 times, and over ten times lower in 2.", "DFT refines only the potential's lowest saddle for a stage, unless that fails. "], "molecules": {"Cu(Me-amd)": {"spin": "singlet", "reacting_bonds": ["Cu–N 2.03 Å, order 0.47; summed over that group's 2 donor atoms, 0.94"], "charges_e": ["Cu +0.38"], "dipole_D": 0.59, "symmetry_number": 1}, "SiH3N(CH3)2": {"spin": "singlet", "reacting_bonds": ["Si–N 1.72 Å, order 1.11"], "charges_e": ["Si +0.34"], "dipole_D": 1.06, "symmetry_number": 1}, "Cu(N(CH3)2)": {"spin": "singlet", "reacting_bonds": ["Cu–N 1.83 Å, order 0.94"], "charges_e": ["Cu +0.36"], "dipole_D": 3.36, "symmetry_number": 1}, "SiH3N(C(CH3)(NCH3))(CH3)": {"spin": "singlet", "reacting_bonds": ["Si–N 1.76 Å, order 0.94; summed over that group's 2 donor atoms, 1.14"], "charges_e": ["Si +0.32"], "dipole_D": 3.19, "symmetry_number": 1}}, "reaction_enthalpy_at_298_K_kJ_mol": {"ωB97M-V": 73.2, "PW6B95-D3(BJ)": 69.8, "PBE0-D3(BJ)": 67.3, "r²SCAN-D4": 60.3, "CCSD(T)": 76.8, "range": "16.5 kJ/mol, 24% of their mean size", "signs": "agree"}, "of_which_zero_point_kJ_mol": 1.2, "reaction_entropy_at_298_K_J_mol_K": -7.8, "ωB97M-V_reaction_free_energy_at_1_bar_kJ_mol": {"100 °C": 76.1, "200 °C": 77.0, "300 °C": 77.9, "400 °C": 78.8}, "paths": [{"whole_spin": "singlet", "tries": 64, "path": "The lowest found. A lower one may exist.", "stages": [{"saddle_between": "the reactants' complex and an intermediate with both the old and the new bonds, by descents on the potential, whose saddle is like this one", "imaginary_mode_cm-1": "233i", "enthalpy_over_the_free_reactants_at_298_K_kJ_mol": {"ωB97M-V": -78.3, "PW6B95-D3(BJ)": -77.6, "PBE0-D3(BJ)": -85.3, "r²SCAN-D4": -100.5, "range": "22.9 kJ/mol, 27% of their mean size", "signs": "agree"}, "of_which_zero_point_kJ_mol": 12.1, "entropy_at_298_K_J_mol_K": -224.3, "parting": ["Cu–N 1.90 Å, order 0.60", "Si–N 1.94 Å, order 0.67"], "forming": ["Cu–N 1.93 Å, order 0.57", "Si–N 1.99 Å, order 0.59"], "other_bonds_between_the_two": ["Cu–Si 2.59 Å, order 0.12"], "charge_on_the_first_reactants_atoms_e": 0.27, "structure_Å": "Cu 0.00 0.00 0.00; C -2.04 -1.11 1.98; H -2.69 -0.42 1.43; H -2.40 -2.14 1.79; H -2.17 -0.90 3.05; N -0.67 -0.91 1.53; C 0.35 -1.55 2.09; C 0.13 -2.59 3.17; H 0.77 -2.37 4.04; H 0.41 -3.59 2.79; H -0.91 -2.63 3.50; N 1.59 -1.26 1.71; C 2.71 -2.01 2.26; H 3.58 -1.89 1.61; H 2.99 -1.66 3.27; H 2.49 -3.09 2.32; C 2.45 -0.88 -1.10; H 2.13 -1.76 -0.53; H 3.55 -0.80 -1.04; H 2.18 -1.02 -2.16; N 1.82 0.33 -0.55; C 2.19 1.48 -1.37; H 1.89 1.32 -2.42; H 1.71 2.39 -1.00; H 3.28 1.65 -1.35; Si 2.12 0.63 1.34; H 1.86 2.09 1.03; H 3.61 0.46 1.39; H 1.70 0.81 2.79"}, {"no_barrier": "On the potential the free products can fall together into an intermediate with both the old and the new bonds with no barrier. ωB97X-D3(BJ) single points at 16 places on that approach, from +4 to -212 kJ/mol over those molecules in their lowest spins, show none over 4 kJ/mol, though one between two of them wouldn't show, and that functional and basis tend to bind more than ωB97M-V does."}], "lowest_complexes_found": [{"what": "the reactants' complex", "enthalpy_over_the_free_reactants_at_298_K_kJ_mol": {"ωB97M-V": -115.7, "PW6B95-D3(BJ)": -110.8, "PBE0-D3(BJ)": -118.6, "r²SCAN-D4": -139.5, "range": "28.7 kJ/mol, 24% of their mean size", "signs": "agree"}, "entropy_at_298_K_J_mol_K": -193.6, "parting": ["Cu–N 1.89 Å, order 0.74; summed over that group's 2 donor atoms, 0.83", "Si–N 1.79 Å, order 0.87"], "forming": ["Cu–N 1.96 Å, order 0.46", "Si–N 3.20 Å, order 0.05"], "charge_on_the_first_reactants_atoms_e": -0.12}, {"what": "an intermediate with both the old and the new bonds", "enthalpy_over_the_free_reactants_at_298_K_kJ_mol": {"ωB97M-V": -103.4, "PW6B95-D3(BJ)": -108.4, "PBE0-D3(BJ)": -116.4, "r²SCAN-D4": -132.1, "range": "28.7 kJ/mol, 25% of their mean size", "signs": "agree"}, "entropy_at_298_K_J_mol_K": -202.8, "parting": ["Cu–N 1.91 Å, order 0.67", "Si–N 1.94 Å, order 0.67"], "forming": ["Cu–N 1.98 Å, order 0.57", "Si–N 1.92 Å, order 0.67"], "other_bonds_between_the_two": ["Cu–Si 2.36 Å, order 0.18"], "charge_on_the_first_reactants_atoms_e": 0.29}]}], "rates": {"°C": [100, 200, 300, 400], "log10_rate_constant_cm3_per_molecule_and_s": {"ωB97M-V": [-20.2, -18.0, -16.5, -15.5], "PW6B95-D3(BJ)": [-19.7, -17.6, -16.2, -15.3], "PBE0-D3(BJ)": [-19.4, -17.3, -16.0, -15.1], "r²SCAN-D4": [-18.4, -16.6, -15.4, -14.5], "range": [1.8, 1.4, 1.1, 1.0]}, "ωB97M-V_log10_chance_per_collision": [-10.7, -8.5, -7.1, -6.1], "ωB97M-V_limited_at_300_°C_by": "the products' parting, so this is only a ceiling, and the need to line up can make the real rate far lower", "ωB97M-V_tunnelling_factor_at_the_highest_saddle": [1.0, 1.0, 1.0, 1.0]}, "doubts": ["Some of these results are doubtful; see the notes after them."], "notes_on_the_results": {"doubts": ["Its highest saddle lies below the free reactants in electronic energy, where transition-state theory overstates the rate. No barrier was sought on the way into the complex before it."]}, "run_times": ["search over shapes, conformers and spins, with the learned potential OrbMol-v2, 4 runs (10 to 19 atoms): 20 to 140 s each on 4 vCPUs (AMD EPYC).", "ωB97X-D3(BJ) relaxations and vibrations, and single points in four functionals, in PySCF, 3 runs (10 to 19 atoms): 238 to 1,085 s each on 8 vCPUs (AMD EPYC).", "ωB97X-D3(BJ) relaxations and vibrations, and single points in four functionals, in PySCF (13 atoms): 245 s on 4 vCPUs (AMD EPYC).", "search for a reaction's path, with the learned potential OrbMol-v2 (29 atoms): 1,462 s on 16 vCPUs (AMD EPYC).", "ωB97X-D3(BJ) saddle search and vibrations, and single points in four functionals, in PySCF (29 atoms): 3,024 s on 16 vCPUs (AMD EPYC).", "ωB97X-D3(BJ) single points along a path, in PySCF (29 atoms): 830 s on 16 vCPUs (AMD EPYC).", "ωB97X-D3(BJ) relaxation of a complex, its vibrations, and single points in four functionals, in PySCF, 2 runs (29 atoms): 2,417 to 2,484 s each on 16 vCPUs (AMD EPYC).", "CCSD(T) in a triple-zeta basis, and MP2 in that and a quadruple-zeta one, in PySCF (16 atoms): 3,527 s on 32 vCPUs (Intel Xeon).", "CCSD(T) in a triple-zeta basis, and MP2 in that and a quadruple-zeta one, in PySCF, 2 runs (10 to 13 atoms): 349 to 1,510 s each on 8 vCPUs (AMD EPYC).", "CCSD(T) in a triple-zeta basis, and MP2 in that and a quadruple-zeta one, in PySCF (19 atoms): 1,641 s on 16 vCPUs (AMD EPYC)."]}